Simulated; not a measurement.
{"material": "R3m BaTiO₃(11-20) on I-42m Cu₂ZnGeSe₄(001)", "family": "junctions of semiconductors and insulators", "design": {"substrate": "Cu2ZnGeSe4", "film": "BaTiO3 R3m", "fit": 1}, "method": "One abrupt interface between two stoichiometric slabs in vacuum, at 0 K, with the film strained to the substrate. Indices are on the axes of each space group's standard setting. Each crystal was relaxed beforehand in r²SCAN+rVV10 in VASP. The learned potential PET-MAD ranked its faces and endings, and with D3 chose the arrangement, and but for magnetic metals and some other magnets set the film's thinning and inner displacements and each slab's far face, which DFT holds as they are. r²SCAN+rVV10 in our DFT code (PAW, 480 eV, dipole correction) relaxed up to 6 Å on each side of the interface, and the same atoms of each slab alone, for up to three pairs of endings. The values are those of the pair with the highest work of separation less the cost of its two cuts, which is the potential's less what the bare slabs gain in DFT. Band edges are those of the unstrained bulk crystals in HSE06, plus any spin–orbit shift from r²SCAN in VASP, lined up by the atoms' potentials in each slab's middle, and followed to the interface along any field there.", "check_against_measurements": {"summary": "The valence offsets were compared with published measurements on 103 pairs, whatever face was measured, and the conduction offsets on 40, many of them derived from measured gaps. They were 0.91 and 0.93 eV off (root mean square). Half of the valence offsets were within 0.38 eV, but 19 missed by over 1 eV, and the worst by 3.9 eV. Sorted afterwards, those with a face that is said to be made neutral by a partly filled plane, or with a warning of a field, did no better than predicting no change, and those with a gap of over 6 eV were about 1.2 eV off. The work and the dipole are unchecked. About a fifth of the library was added after this comparison: most of its magnets, ordered alloys and semimetals, every crystal of over 24 atoms, and those with Pr, Nd or a noble gas.", "properties": {"valence offset": {"bar": "missed, with a mean error in a change of 0.92 eV, against a bar of 0.35 and 1.76 for predicting no change", "least_change_taken_as_resolved": "0.95 eV"}, "conduction offset": {"bar": "missed, with a mean error in a change of 0.70 eV, against a bar of 0.35 and 1.42 for predicting no change", "least_change_taken_as_resolved": "0.95 eV"}}}, "warnings": ["Nothing tests how far the two crystals would react in time, or whether this interface could be grown. Other faces, endings or oxygen contents can give very different values."], "caution": "Some of these results are doubtful; see the notes after them.", "substrate": {"formula": "Cu2ZnGeSe4", "space_group": "I-42m", "lattice_lengths_A": [5.562, 5.562, 11.136], "face": "(001)", "cells_in_the_ending": 1, "outer_planes_before_relaxing": "Cu, Se₂ at 1.3 Å, ZnGe at 2.8 Å (the cut goes through a plane of Cu₂, and leaves it partly filled, with Cu)", "on_the_relaxed_bare_face": "each element's outermost atom lies at a depth of 0.0 Å for Cu, 0.2 Å for Se, 1.6 Å for Zn and 1.7 Å for Ge", "hse06_gap_eV": 0.8, "r2scan_rvv10_gap_without_spin_orbit_coupling_eV": 0.11, "spin_orbit_coupling_included": true, "bare_ionisation_energy_eV": 5.18, "bare_electron_affinity_eV": 4.38}, "film": {"formula": "BaTiO3", "space_group": "R3m", "lattice_lengths_A": [5.654, 5.654, 6.944], "face": "(11-20)", "cells_in_the_ending": 1, "outer_planes_before_relaxing": "O, BaTiO at 1.4 Å, O₂ at 2.8 Å (the cut goes through a plane of O₂, and leaves it partly filled, with O)", "on_the_relaxed_bare_face": "each element's outermost atom lies at a depth of 0.0 Å for O, 1.1 Å for Ba and 1.2 Å for Ti", "note": "The lattice lengths are the unstrained crystal's, and the bare levels the strained film's.", "hse06_gap_eV": 3.67, "r2scan_rvv10_gap_without_spin_orbit_coupling_eV": 2.6, "spin_orbit_coupling_included": true, "bare_ionisation_energy_eV": 6.96, "bare_electron_affinity_eV": 3.29}, "fit": "4 cells of BaTiO₃(11-20) on 3 of Cu₂ZnGeSe₄(001), with [1-10-1] along [110], in 92.8 Å² and 236 atoms; the film is strained by +4.1% and −1.7% in the plane and +0.8% along its normal", "values": {"valence_offset_eV": -2.53, "conduction_offset_eV": 0.34, "work_of_separation_J_per_m2": 0.53, "shortest_distance_across_A": 1.93, "interface_dipole_eV": -0.75, "alignment": "straddling (type I), with the lower conduction edge in Cu₂ZnGeSe₄ and the higher valence edge in Cu₂ZnGeSe₄"}, "standard_errors": {}, "definitions": {"valence_offset_eV": "The film's valence edge less the substrate's.", "conduction_offset_eV": "The film's conduction edge less the substrate's.", "work_of_separation_J_per_m2": "The energy to part the interface into two relaxed slabs, with the film still strained.", "shortest_distance_across_A": "The shortest distance between an atom of the substrate and one of the film.", "interface_dipole_eV": "How far joining raises the film's levels against the substrate's, from where a common vacuum level puts them."}, "search": ["the learned potential PET-MAD, with D3's dispersion, relaxed 32 placings, and has a work of separation of 0.59 J/m² for this one", "Cu₂ZnGeSe₄ ends, before relaxing and in one cell of its face, in Cu, Se₂ at 1.3 Å, ZnGe at 2.8 Å (the cut goes through a plane of Cu₂, and leaves it partly filled, with Cu)", "BaTiO₃ ends, before relaxing and in one cell of its face, in O, BaTiO at 1.4 Å, O₂ at 2.8 Å (the cut goes through a plane of O₂, and leaves it partly filled, with O)"], "other_endings": [], "bonding": "shortest distance across 1.93 Å (O–Cu, the film's atom first); contacts within 1.17 times their covalent radii and 0.7 Å of both atoms' shortest: O–Cu 2.2 per nm² at 1.93–1.97 Å, Ba–Se 4.3 per nm² at 3.43–3.60 Å, Ba–Cu 1.1 per nm² at 3.53 Å", "structure": {"cell_A": [[5.562, 5.562, 0.0], [-11.123, 5.562, 0.0], [0.0, 0.0, 56.0]], "symbols": "Cu Se Se Zn Ge Se Se Cu Cu Se Se Zn Ge Se Se Cu Cu Se Se Zn Ge Se Se Cu Cu Se Se Zn Ge Se Se Cu Cu Se Se Zn Ge Se Se Cu Cu Se Se Zn Ge Se Se Cu Cu Se Se Zn Ge Se Se Cu Cu Se Se Zn Ge Se Se Cu Cu Se Se Zn Ge Se Se Cu Cu Se Se Zn Ge Se Se Cu Cu Se Se Zn Ge Se Se Cu Cu Se Se Zn Ge Se Se Cu O Ba Ti O O O Ba Ti O O O Ba Ti O O O Ba Ti O O O Ba Ti O O O Ba Ti O O O Ba Ti O O O Ba Ti O O O Ba Ti O O O Ba Ti O O O Ba Ti O O O Ba Ti O O O Ba Ti O O O Ba Ti O O O Ba Ti O O O Ba Ti O O O Ba Ti O O O Ba Ti O O O Ba Ti O O O Ba Ti O O O Ba Ti O O O Ba Ti O O O Ba Ti O O O Ba Ti O O O Ba Ti O O O Ba Ti O O O Ba Ti O O O Ba Ti O O", "substrate_atoms": 96, "positions_from_the_learned_potential_A": [[-8.35, 5.58, 7.24], [-4.39, 9.62, 7.42], [-1.16, 7.07, 7.42], [-2.78, 8.34, 8.84], [-5.56, 5.56, 8.9], [-6.94, 4.2, 10.33], [-4.19, 6.92, 10.33], [-0.0, 8.34, 11.68], [-8.34, 5.56, 11.68], [-1.42, 6.98, 13.02], [-4.14, 9.71, 13.02], [-5.56, 5.56, 14.46], [-2.78, 8.34, 14.46], [-4.14, 6.98, 15.9], [-6.98, 4.14, 15.9], [-8.34, 5.56, 17.24], [-0.0, 8.34, 17.24], [-4.2, 9.76, 18.59], [-1.36, 6.92, 18.59], [-2.78, 8.34, 20.03], [-5.56, 5.56, 20.03], [-6.92, 4.2, 21.47], [-4.2, 6.92, 21.47], [-5.52, 2.82, 22.79], [-8.37, 5.54, 22.85], [-1.39, 7.05, 24.13], [-4.21, 9.69, 24.18], [-5.52, 5.58, 25.64], [-2.8, 8.37, 25.59], [-3.88, 6.81, 27.01], [-7.16, 4.32, 27.03], [-5.88, 7.74, 27.67], [2.78, 5.58, 7.24], [1.17, 4.06, 7.42], [-6.72, 7.07, 7.42], [-8.34, 8.34, 8.84], [-5.56, 11.12, 8.9], [4.18, 4.2, 10.33], [-9.75, 6.92, 10.33], [-5.56, 8.34, 11.68], [2.78, 5.56, 11.68], [-6.98, 6.98, 13.02], [1.42, 4.14, 13.02], [-5.56, 11.12, 14.46], [2.78, 2.78, 14.46], [1.42, 1.42, 15.9], [4.14, 4.14, 15.9], [2.78, 5.56, 17.24], [-5.56, 8.34, 17.24], [1.36, 4.2, 18.59], [-6.92, 6.92, 18.59], [-8.34, 8.34, 20.03], [5.56, 5.56, 20.03], [4.2, 4.2, 21.47], [-9.76, 6.92, 21.47], [-5.6, 8.3, 22.83], [2.8, 5.57, 22.83], [-7.02, 6.97, 24.21], [1.43, 4.14, 24.16], [-5.64, 11.03, 25.69], [2.69, 2.74, 25.66], [-9.75, 6.87, 27.12], [4.01, 4.08, 27.14], [-0.4, 2.44, 28.04], [-2.79, 5.58, 7.24], [-4.39, 4.06, 7.42], [-1.16, 1.51, 7.42], [-2.78, 2.78, 8.84], [-0.0, 5.56, 8.9], [-1.38, 4.2, 10.33], [1.37, 6.92, 10.33], [-0.0, 2.78, 11.68], [-2.78, 5.56, 11.68], [-1.42, 1.42, 13.02], [-4.14, 4.14, 13.02], [-0.0, 5.56, 14.46], [-2.78, 2.78, 14.46], [1.42, 6.98, 15.9], [-1.42, 4.14, 15.9], [-2.78, 5.56, 17.24], [-0.0, 2.78, 17.24], [-4.2, 4.2, 18.59], [-1.36, 1.36, 18.59], [-2.78, 2.78, 20.03], [-0.0, 5.56, 20.03], [-1.36, 4.2, 21.47], [1.36, 6.92, 21.47], [0.0, 2.78, 22.82], [-2.75, 5.59, 22.83], [-1.37, 1.4, 24.18], [-4.12, 4.16, 24.13], [0.06, 5.64, 25.57], [-2.7, 2.84, 25.57], [1.68, 6.87, 27.01], [-1.43, 4.31, 26.93], [-5.5, 2.84, 27.03], [-2.23, 2.58, 48.76], [0.93, 7.76, 47.67], [-1.34, 1.68, 47.59], [3.17, 5.52, 47.67], [-2.09, 2.44, 46.13], [0.05, 0.3, 46.21], [3.04, 5.63, 44.75], [-4.7, 10.57, 44.79], [1.05, 7.66, 44.79], [0.02, 0.34, 43.39], [-2.06, 2.42, 43.31], [0.94, 7.72, 41.92], [-1.25, 1.5, 41.92], [3.16, 5.57, 41.92], [-2.06, 2.42, 40.54], [0.02, 0.34, 40.45], [3.02, 5.63, 39.07], [-4.72, 10.54, 39.07], [1.08, 7.65, 39.07], [0.02, 0.34, 37.69], [-2.06, 2.42, 37.6], [0.94, 7.72, 36.22], [-1.25, 1.5, 36.22], [3.16, 5.57, 36.22], [-2.06, 2.41, 34.85], [0.01, 0.33, 34.71], [3.03, 5.62, 33.43], [-4.67, 10.57, 33.35], [1.06, 7.65, 33.33], [0.07, 0.3, 31.89], [-2.09, 2.44, 31.97], [0.99, 7.71, 30.39], [-1.22, 1.53, 30.69], [3.18, 5.49, 30.6], [-1.92, 2.34, 29.28], [-6.4, 6.75, 48.76], [-8.81, 6.37, 47.67], [-5.51, 5.85, 47.59], [-6.56, 4.13, 47.67], [-6.26, 6.61, 46.13], [-4.12, 4.47, 46.21], [-6.69, 4.24, 44.75], [-3.31, 3.62, 44.79], [-8.68, 6.27, 44.79], [-4.15, 4.51, 43.39], [-6.23, 6.59, 43.31], [-8.79, 6.33, 41.92], [-5.42, 5.67, 41.92], [-6.57, 4.18, 41.92], [-6.23, 6.59, 40.54], [-4.15, 4.51, 40.45], [-6.71, 4.24, 39.07], [-3.33, 3.59, 39.07], [-8.66, 6.26, 39.07], [-4.15, 4.51, 37.69], [-6.23, 6.59, 37.6], [-8.79, 6.33, 36.22], [-5.42, 5.67, 36.22], [-6.57, 4.18, 36.22], [-6.23, 6.58, 34.85], [-4.17, 4.51, 34.7], [-6.69, 4.23, 33.4], [-3.32, 3.63, 33.31], [-8.68, 6.24, 33.36], [-4.14, 4.46, 31.87], [-6.26, 6.6, 31.98], [-8.76, 6.33, 30.35], [-5.45, 5.79, 30.6], [-6.57, 4.12, 30.51], [-6.28, 6.67, 29.29], [0.55, 5.36, 48.76], [-1.85, 4.98, 47.67], [1.44, 4.46, 47.59], [0.39, 2.74, 47.67], [0.69, 5.22, 46.13], [2.83, 3.08, 46.21], [0.26, 2.85, 44.75], [-7.48, 7.79, 44.79], [-1.73, 4.88, 44.79], [2.8, 3.12, 43.39], [0.72, 5.2, 43.31], [-1.84, 4.93, 41.92], [1.54, 4.28, 41.92], [0.38, 2.78, 41.92], [0.72, 5.2, 40.54], [2.81, 3.12, 40.45], [0.24, 2.85, 39.07], [-7.5, 7.76, 39.07], [-1.7, 4.87, 39.07], [2.8, 3.12, 37.69], [0.72, 5.2, 37.6], [-1.84, 4.93, 36.22], [1.54, 4.28, 36.22], [0.38, 2.78, 36.22], [0.71, 5.19, 34.86], [2.79, 3.11, 34.73], [0.26, 2.86, 33.42], [-7.48, 7.78, 33.35], [-1.75, 4.86, 33.33], [2.84, 3.05, 31.94], [0.7, 5.19, 32.04], [-1.84, 4.93, 30.36], [1.48, 4.4, 30.61], [0.46, 2.71, 30.56], [0.61, 5.26, 29.39], [-3.62, 9.53, 48.76], [-6.02, 9.15, 47.67], [-2.73, 8.63, 47.59], [-3.78, 6.91, 47.67], [-3.48, 9.39, 46.13], [-1.34, 7.25, 46.21], [-3.91, 7.02, 44.75], [-0.53, 6.4, 44.79], [-5.9, 9.05, 44.79], [-1.37, 7.29, 43.39], [-3.45, 9.37, 43.31], [-6.01, 9.11, 41.92], [-2.64, 8.46, 41.92], [-3.79, 6.96, 41.92], [-3.45, 9.37, 40.54], [-1.37, 7.29, 40.45], [-3.93, 7.02, 39.07], [-0.55, 6.37, 39.07], [-5.87, 9.04, 39.07], [-1.37, 7.29, 37.69], [-3.45, 9.37, 37.6], [-6.01, 9.11, 36.22], [-2.64, 8.46, 36.22], [-3.79, 6.96, 36.22], [-3.47, 9.37, 34.85], [-1.38, 7.29, 34.68], [-3.91, 7.02, 33.4], [-0.53, 6.39, 33.3], [-5.91, 9.04, 33.35], [-1.3, 7.21, 31.85], [-3.47, 9.35, 32.04], [-6.02, 9.13, 30.53], [-2.71, 8.59, 30.57], [-3.77, 6.87, 30.54], [-3.64, 9.46, 29.41]], "relaxed_positions_A": [[-8.35, 5.58, 7.24], [-4.39, 9.62, 7.42], [-1.16, 7.07, 7.42], [-2.78, 8.34, 8.84], [-5.56, 5.56, 8.9], [-6.94, 4.2, 10.33], [-4.19, 6.92, 10.33], [0.0, 8.34, 11.68], [-8.34, 5.56, 11.68], [-1.42, 6.98, 13.02], [-4.14, 9.71, 13.02], [-5.56, 5.56, 14.46], [-2.78, 8.34, 14.46], [-4.14, 6.98, 15.9], [-6.98, 4.14, 15.9], [-8.34, 5.56, 17.24], [0.0, 8.34, 17.24], [-4.2, 9.76, 18.59], [-1.36, 6.92, 18.59], [-2.78, 8.34, 20.03], [-5.56, 5.56, 20.03], [-6.92, 4.2, 21.47], [-4.2, 6.92, 21.47], [-5.53, 2.81, 22.78], [-8.38, 5.53, 22.83], [-1.39, 7.04, 24.11], [-4.23, 9.69, 24.16], [-5.53, 5.57, 25.6], [-2.81, 8.36, 25.56], [-3.91, 6.82, 26.99], [-7.16, 4.3, 27.02], [-5.91, 7.71, 27.68], [2.78, 5.58, 7.24], [1.17, 4.06, 7.42], [-6.72, 7.07, 7.42], [-8.34, 8.34, 8.84], [-5.56, 11.12, 8.9], [4.18, 4.2, 10.33], [-9.75, 6.92, 10.33], [-5.56, 8.34, 11.68], [2.78, 5.56, 11.68], [-6.98, 6.98, 13.02], [1.42, 4.14, 13.02], [-5.56, 11.12, 14.46], [2.78, 2.78, 14.46], [1.42, 1.42, 15.9], [4.14, 4.14, 15.9], [2.78, 5.56, 17.24], [-5.56, 8.34, 17.24], [1.36, 4.2, 18.59], [-6.92, 6.92, 18.59], [-8.34, 8.34, 20.03], [5.56, 5.56, 20.03], [4.2, 4.2, 21.47], [-9.76, 6.92, 21.47], [-5.61, 8.29, 22.82], [2.79, 5.57, 22.81], [-7.04, 6.96, 24.19], [1.42, 4.13, 24.13], [-5.68, 11.0, 25.69], [2.65, 2.71, 25.65], [-9.79, 6.82, 27.15], [3.98, 4.04, 27.15], [-0.48, 2.35, 28.02], [-2.79, 5.58, 7.24], [-4.39, 4.06, 7.42], [-1.16, 1.51, 7.42], [-2.78, 2.78, 8.84], [-0.0, 5.56, 8.9], [-1.38, 4.2, 10.33], [1.37, 6.92, 10.33], [0.0, 2.78, 11.68], [-2.78, 5.56, 11.68], [-1.42, 1.42, 13.02], [-4.14, 4.14, 13.02], [0.0, 5.56, 14.46], [-2.78, 2.78, 14.46], [1.42, 6.98, 15.9], [-1.42, 4.14, 15.9], [-2.78, 5.56, 17.24], [0.0, 2.78, 17.24], [-4.2, 4.2, 18.59], [-1.36, 1.36, 18.59], [-2.78, 2.78, 20.03], [0.0, 5.56, 20.03], [-1.36, 4.2, 21.47], [1.36, 6.92, 21.47], [-0.0, 2.77, 22.8], [-2.75, 5.59, 22.81], [-1.38, 1.39, 24.16], [-4.12, 4.16, 24.1], [0.06, 5.62, 25.55], [-2.71, 2.83, 25.54], [1.68, 6.86, 26.99], [-1.42, 4.27, 26.92], [-5.53, 2.79, 27.09], [-2.21, 2.59, 48.78], [0.95, 7.78, 47.68], [-1.31, 1.7, 47.6], [3.2, 5.53, 47.68], [-2.07, 2.46, 46.15], [0.07, 0.32, 46.22], [3.07, 5.65, 44.76], [-4.68, 10.59, 44.81], [1.07, 7.68, 44.8], [0.05, 0.35, 43.41], [-2.04, 2.44, 43.32], [0.96, 7.73, 41.94], [-1.22, 1.52, 41.94], [3.19, 5.58, 41.94], [-2.04, 2.44, 40.55], [0.05, 0.35, 40.47], [3.05, 5.65, 39.08], [-4.7, 10.56, 39.09], [1.1, 7.67, 39.08], [0.05, 0.35, 37.7], [-2.04, 2.44, 37.62], [0.96, 7.73, 36.23], [-1.22, 1.52, 36.23], [3.19, 5.58, 36.23], [-2.04, 2.43, 34.87], [0.04, 0.35, 34.73], [3.06, 5.64, 33.45], [-4.64, 10.58, 33.37], [1.07, 7.67, 33.36], [0.1, 0.31, 31.9], [-2.08, 2.46, 32.0], [1.02, 7.72, 30.42], [-1.2, 1.55, 30.71], [3.19, 5.52, 30.64], [-1.91, 2.38, 29.32], [-6.38, 6.77, 48.78], [-8.78, 6.39, 47.68], [-5.48, 5.87, 47.6], [-6.53, 4.14, 47.68], [-6.24, 6.63, 46.15], [-4.1, 4.49, 46.22], [-6.67, 4.26, 44.76], [-3.29, 3.63, 44.81], [-8.66, 6.29, 44.8], [-4.12, 4.52, 43.41], [-6.21, 6.61, 43.32], [-8.77, 6.34, 41.94], [-5.39, 5.69, 41.94], [-6.55, 4.19, 41.94], [-6.21, 6.61, 40.55], [-4.12, 4.52, 40.47], [-6.68, 4.26, 39.08], [-3.31, 3.61, 39.09], [-8.63, 6.28, 39.08], [-4.12, 4.52, 37.7], [-6.21, 6.61, 37.62], [-8.77, 6.34, 36.23], [-5.39, 5.69, 36.23], [-6.55, 4.19, 36.23], [-6.21, 6.6, 34.87], [-4.14, 4.53, 34.73], [-6.66, 4.24, 33.41], [-3.29, 3.64, 33.34], [-8.66, 6.26, 33.38], [-4.12, 4.48, 31.9], [-6.24, 6.62, 32.02], [-8.73, 6.35, 30.37], [-5.43, 5.81, 30.63], [-6.55, 4.15, 30.56], [-6.27, 6.69, 29.33], [0.57, 5.38, 48.78], [-1.83, 5.0, 47.68], [1.47, 4.48, 47.6], [0.42, 2.75, 47.68], [0.71, 5.24, 46.15], [2.86, 3.1, 46.22], [0.29, 2.87, 44.76], [-7.46, 7.81, 44.81], [-1.71, 4.9, 44.8], [2.83, 3.13, 43.41], [0.74, 5.22, 43.32], [-1.82, 4.95, 41.94], [1.56, 4.3, 41.94], [0.41, 2.8, 41.94], [0.74, 5.22, 40.55], [2.83, 3.13, 40.47], [0.27, 2.87, 39.08], [-7.48, 7.78, 39.09], [-1.68, 4.89, 39.08], [2.83, 3.13, 37.7], [0.74, 5.22, 37.62], [-1.82, 4.95, 36.23], [1.56, 4.3, 36.23], [0.41, 2.8, 36.23], [0.73, 5.21, 34.88], [2.81, 3.13, 34.75], [0.29, 2.87, 33.43], [-7.45, 7.8, 33.37], [-1.73, 4.88, 33.35], [2.87, 3.07, 31.95], [0.73, 5.22, 32.08], [-1.82, 4.93, 30.39], [1.49, 4.42, 30.64], [0.47, 2.77, 30.63], [0.61, 5.3, 29.44], [-3.6, 9.55, 48.78], [-6.0, 9.17, 47.68], [-2.7, 8.65, 47.6], [-3.75, 6.92, 47.68], [-3.46, 9.41, 46.15], [-1.32, 7.27, 46.22], [-3.89, 7.04, 44.76], [-0.51, 6.42, 44.81], [-5.88, 9.07, 44.8], [-1.34, 7.3, 43.41], [-3.43, 9.39, 43.32], [-5.99, 9.12, 41.94], [-2.61, 8.47, 41.94], [-3.76, 6.97, 41.94], [-3.43, 9.39, 40.55], [-1.34, 7.31, 40.47], [-3.9, 7.04, 39.08], [-0.53, 6.39, 39.09], [-5.85, 9.06, 39.08], [-1.34, 7.3, 37.7], [-3.43, 9.39, 37.62], [-5.99, 9.12, 36.23], [-2.61, 8.47, 36.23], [-3.76, 6.97, 36.23], [-3.45, 9.39, 34.87], [-1.36, 7.31, 34.71], [-3.88, 7.03, 33.41], [-0.5, 6.4, 33.32], [-5.88, 9.06, 33.37], [-1.28, 7.22, 31.88], [-3.45, 9.37, 32.07], [-6.0, 9.15, 30.53], [-2.69, 8.6, 30.6], [-3.75, 6.89, 30.58], [-3.62, 9.48, 29.45]], "largest_force_eV_per_A": 0.043}, "notes_on_the_results": {"known_limit": "Our DFT code often warns that a k-mesh, which is shifted off Γ, lacks the crystal's symmetry. For 107 bulk crystals with that warning, the HSE06 gaps were within 0.1 eV of VASP's. Its effect on the slabs is untested. ", "warnings": ["Cu₂ZnGeSe₄'s bare levels, and so the dipole, are those of its partly filled plane, and may be far from a real surface's. So may the line-up, where the crystals hardly bond.", "In the slab of BaTiO₃, the elements' potentials have shifted from the bulk's by amounts that differ by 0.45 eV, and their mean places its edges.", "BaTiO₃'s bare levels, and so the dipole, are those of its partly filled plane, and may be far from a real surface's. So may the line-up, where the crystals hardly bond.", "The joined cell has rearranged, moving an atom of Cu in Cu₂ZnGeSe₄ by 1.3 Å, and another search could end elsewhere."]}, "run_times": ["structure search with the learned potential PET-MAD and D3 (236 atoms): 516 s on 16 vCPUs (AMD EPYC).", "r²SCAN+rVV10 potentials and edges of a bulk crystal in our DFT code, 2 runs (5 to 8 atoms): 8 to 9 s each on 16 vCPUs (Intel Xeon).", "HSE06 band edges of a bulk crystal in our DFT code, 2 runs (5 to 8 atoms): 6 to 12 s each on 16 vCPUs (AMD EPYC).", "r²SCAN+rVV10 relaxation of a slab in our DFT code, 3 runs (96 to 236 atoms): 149 to 2,210 s each on 16 vCPUs (Intel Xeon).", "r²SCAN+rVV10 single point of a slab in our DFT code, 3 runs (96 to 236 atoms): 139 to 988 s each on 16 vCPUs (AMD EPYC, Intel Xeon)."]}